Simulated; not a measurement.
{"material": "perovskite SrHfO₃ with 2 Ca for Sr in 8 formula units, with its cations in a quasi-random order, stress-free", "wanted": "its energy against competing phases", "series": ["perovskite SrMO₃ with 2 Ca for Sr in 8 formula units, with its cations in a quasi-random order, stress-free: M changes", "perovskite SrHfO₃ with 2 M for Sr in 8 formula units, with its cations in a quasi-random order, stress-free: M changes", "perovskite SrHfO₃ with n times 1 Ca for Sr, with its cations in a quasi-random order, stress-free: the share changes", "perovskite AHfO₃ with 2 Ca for A in 8 formula units, with its cations in a quasi-random order, stress-free: A changes"], "method": "Plane-wave PAW DFT in VASP 6.6.1 (a patched build, r10), at 0 K and without spin, in a neutral periodic cell, Sr₆Ca₂Hf₈O₂₄. It has a cutoff of 600 eV, mostly the GW potentials, a correction for Pulay stress, and 8 k-points, moved a quarter of a step off Γ. Its cations' order is the one in that cell whose pair correlations are nearest to a random alloy's. The learned potential PET-MAD searched for distortions from 34 shaken starts, and PBEsol relaxed its lowest 3 minima and went on from the lowest. As the cell repeats, its added Ca atoms form endless rows of sites under 4 Å apart. Each functional relaxed the atoms and the lattice itself, and went on downhill wherever a vibration at Γ was unstable, alone or with a strain, whose stiffness was taken from the learned potential. So only distortions with this cell's period were tried. Each other phase has its own search and relaxations, in a cell and on a k-mesh of its own. HSE06's energies are for the r²SCAN+rVV10 structures, as PBEsol's on a fine k-mesh plus the hybrid's change from it on a coarse one.", "definitions": "A formula unit is that of the undoped host, SrHfO₃, with its share of any added or missing atoms. Energies have no zero-point or thermal part, and no surfaces. A cell's framework is the bonds of the cations on Hf's sites, up to 1.3 times each one's mean length. The cell counts as its phase while it keeps most of the ideal framework's bonds, gains few others, and keeps roughly its shape, so it may be tilted, distorted, or rebuilt around a dopant. Coordinations are Hoppe's effective ones. Other compounds of these elements, which weren't tried, may lie lower.", "known_errors": ["These energies have no check against measurements for such oxides.", "In four cases, finer k-meshes moved these energies by up to 1.5 meV per formula unit (6% of that difference), and HSE06's by up to 4 meV (1% of that one).", "A doped cell is one arrangement, and not an average over them. So the arrangement, and the cell's shape, can decide the sign of a change, and of a trend with the share.", "The learned potential slightly favours polar forms. Of the first 135 cells that were searched again from another seed, two ended lower, by 1 and 4 meV per formula unit. "], "a_formula_unit_could_split_into": {"perovskite SrHfO₃": 0.75, "perovskite CaHfO₃": 0.25}, "its energy over the compounds into which it could split, in meV per formula unit": {"r²SCAN+rVV10": 41.6, "PBEsol": 35.4, "LDA": 37.8, "HSE06": 37.8, "methods_agree_on_the_sign": "yes"}, "each_phase_in_r²SCAN+rVV10": {"perovskite": {"space_group": "P2_1/m", "a_b_c_A": [4.048, 4.061, 4.048], "volume_per_formula_unit_A3": 66.55, "mean_bond_A_and_coordination": {"Ca": [2.524, 6.7], "Sr": [2.646, 7.8], "Hf": [2.079, 6.0]}, "framework's_bonds": {"ideal": 48, "lost": 0, "new": 0}, "largest_shift_from_an_ideal_site_A": 0.55, "HSE06_gap_eV": 5.91}, "perovskite SrHfO₃": {"space_group": "Pnma", "a_b_c_A": [4.078, 4.078, 4.071], "volume_per_formula_unit_A3": 67.69, "mean_bond_A_and_coordination": {"Sr": [2.687, 8.2], "Hf": [2.078, 6.0]}, "framework's_bonds": {"ideal": 24, "lost": 0, "new": 0}, "largest_shift_from_an_ideal_site_A": 0.41, "HSE06_gap_eV": 5.86}, "perovskite CaHfO₃": {"space_group": "Pnma", "a_b_c_A": [3.98, 3.98, 3.971], "volume_per_formula_unit_A3": 62.87, "mean_bond_A_and_coordination": {"Ca": [2.443, 6.4], "Hf": [2.079, 6.0]}, "framework's_bonds": {"ideal": 24, "lost": 0, "new": 0}, "largest_shift_from_an_ideal_site_A": 0.62, "HSE06_gap_eV": 6.17}}, "run_times": ["a search with the learned potential PET-MAD, 4 runs (20 to 40 atoms): 56 to 304 s each on 16 vCPUs (AMD EPYC, Intel Xeon).", "PBEsol relaxation in VASP, 7 runs (40 atoms): 263 to 808 s each on 32 vCPUs (AMD EPYC, Intel Xeon).", "PBEsol forces on displaced atoms in VASP, 5 runs (40 atoms): 1,266 to 2,948 s each on 32 vCPUs (AMD EPYC).", "r²SCAN+rVV10 relaxation in VASP (40 atoms): 879 s on 32 vCPUs (AMD EPYC).", "PBEsol permittivity and Born charges by perturbation theory in VASP, 2 runs (40 atoms): 1,256 to 1,980 s each on 32 vCPUs (AMD EPYC).", "r²SCAN+rVV10 forces on displaced atoms in VASP, 5 runs (40 atoms): 727 to 1,209 s each on 32 vCPUs (AMD EPYC, Intel Xeon).", "r²SCAN+rVV10 relaxation under constant forces in VASP (40 atoms): 1,154 s on 32 vCPUs (AMD EPYC).", "r²SCAN+rVV10 levels on a fine mesh in VASP (40 atoms): 821 s on 32 vCPUs (AMD EPYC).", "PBEsol relaxation under constant forces in VASP (40 atoms): 522 s on 32 vCPUs (AMD EPYC).", "PBEsol levels on a fine mesh in VASP, 2 runs (40 atoms): 552 to 607 s each on 32 vCPUs (AMD EPYC).", "LDA relaxation in VASP (40 atoms): 403 s on 32 vCPUs (AMD EPYC).", "LDA forces on displaced atoms in VASP, 2 runs (40 atoms): 516 to 1,227 s each on 32 vCPUs (AMD EPYC).", "LDA permittivity and Born charges by perturbation theory in VASP (40 atoms): 1,479 s on 32 vCPUs (AMD EPYC).", "LDA relaxation under constant forces in VASP (40 atoms): 311 s on 32 vCPUs (AMD EPYC).", "LDA levels on a fine mesh in VASP (40 atoms): 719 s on 32 vCPUs (AMD EPYC).", "HSE06 single point in VASP, 3 runs (20 to 40 atoms): 391 to 1,271 s each on 32 vCPUs (AMD EPYC).", "dielectric-dependent hybrid single point in VASP (40 atoms): 1,231 s on 32 vCPUs (AMD EPYC).", "PBEsol relaxation in VASP, 4 runs (20 atoms): 111 to 195 s each on 16 vCPUs (AMD EPYC, Intel Xeon).", "PBEsol forces on displaced atoms in VASP, 4 runs (20 atoms): 451 to 791 s each on 16 vCPUs (AMD EPYC, Intel Xeon).", "r²SCAN+rVV10 relaxation in VASP, 2 runs (20 atoms): 703 to 967 s each on 16 vCPUs (AMD EPYC).", "PBEsol permittivity and Born charges by perturbation theory in VASP, 2 runs (20 atoms): 519 to 544 s each on 16 vCPUs (AMD EPYC).", "r²SCAN+rVV10 forces on displaced atoms in VASP, 4 runs (20 atoms): 689 to 811 s each on 16 vCPUs (AMD EPYC).", "LDA relaxation in VASP, 2 runs (20 atoms): 231 to 301 s each on 16 vCPUs (AMD EPYC).", "LDA forces on displaced atoms in VASP, 5 runs (20 atoms): 120 to 584 s each on 16 vCPUs (AMD EPYC).", "PBEsol levels on a fine mesh in VASP, 2 runs (20 atoms): 204 to 229 s each on 16 vCPUs (AMD EPYC)."]}